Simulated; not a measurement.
{"formula": "Rb2NaCmBr6", "space_group": "Fm-3m", "property": "orbital make-up of the electronic states", "method": {"name": "r²SCAN+rVV10, with Löwdin's projections of the states", "program": "our DFT code", "known_error": "In our tests on 61 crystals, our DFT code and VASP agreed within 0.05 eV on a centre and 1 point on a share nine times in ten, but another choice of orbitals often changes a share by 10 to 60% of itself, and typically moves a centre by 0.1 eV, or by 0.3 for an early metal's d and 0.7 for a metal's p."}, "notes": ["Our DFT code projects the states on free atoms' orbitals, made orthogonal by Löwdin's method, and our own script averages over energy, so counts and shares are approximate.", "A shell's centre is the mean energy of the middle 80% of its filled states, over all its element's atoms, and its marks are the means around their 10% and 90% points. Its count includes its share of the bonds, so a formally empty shell has one too.", "Energies are from the valence-band top, and states are counted down to −12 eV, or −17 for Rb 4p, Cm 6d and Br 4p. A shell may have gaps between its marks, so its centre is a mean and needn't be a level. Weight in a distant band can pull a mark far out, and the centre too.", "In reality the 5f states of Cm are much changed by spin–orbit coupling and by correlation, which are left out, so their figures are only a rough guide.", "The shares of the highest filled and the lowest empty state are means over any states that are degenerate with them. Those within 0.3 eV can differ, since a flatter band nearby can outweigh that state.", "The rest of the states lies in shells that aren't named, such as most elements' outer s, or in no orbital, as between the atoms. Most metals' empty p shells aren't projected on, so their neighbours' counts and shares take in part of that weight.", "The d shell of Cm is wide enough to take in part of the neighbours' states, so its weight in the filled states can be too high.", "These states are calculated without spin–orbit coupling, which would split Br 4p and Rb 4p.", "The remaining notes are on the crystal's structure and ground state.", "Nearly all the compounds of Cm from which the hull is built are copies of like elements' compounds, so a missing competing phase is likelier than usual.", "The gap of a halide in r²SCAN+rVV10 is typically 25 to 35% too narrow, by our tests.", "With spin–orbit coupling a gap in r²SCAN+rVV10 is usually too narrow, so it needn't be nearer the real one than the gap without.", "r²SCAN+rVV10 can choose the wrong magnetic order, or give one to a crystal that really has none."], "caution": "The crystal's structure or ground state is in some doubt; see the notes after the results.", "structure": {"cell": {"a": 11.252}, "sites": [["Rb", "8c", 0.25, 0.25, 0.25], ["Na", "4a", 0, 0, 0], ["Cm", "4b", 0.5, 0.5, 0.5], ["Br", "24e", 0.2497, 0, 0]], "relaxed_in": "r²SCAN+rVV10", "starting_structure": "a guess, made by putting other elements into another crystal's structure, with its cell estimated from like compounds, by learned potentials and a fit to DFT's volumes"}, "values": {"filled_shells": {"Rb 4p": {"electrons_per_atom": 6.0, "centre_eV": -9.7, "lower_mark_eV": -9.7, "upper_mark_eV": -9.7}, "Cm 6d": {"electrons_per_atom": 1.9, "centre_eV": null, "lower_mark_eV": null, "upper_mark_eV": -1.3}, "Cm 5f": {"electrons_per_atom": 7.1, "centre_eV": -1.55, "lower_mark_eV": -2.1, "upper_mark_eV": -0.5}, "Br 4p": {"electrons_per_atom": 5.5, "centre_eV": -1.26, "lower_mark_eV": -2.3, "upper_mark_eV": -0.4}}, "shares_within_0.3_eV_of_the_valence_band_top_percent": {"Br 4p": 85, "Cm 5f": 14, "the rest": 1}, "shares_within_0.3_eV_of_the_conduction_band_bottom_percent": {"Cm 5f": 96, "Br 4p": 2, "the rest": 2}, "shares_of_the_highest_filled_state_percent": {"Br 4p": 79, "Cm 5f": 20, "the rest": 1}, "shares_of_the_lowest_empty_state_percent": {"Cm 5f": 97, "the rest": 3}, "other_spins_edge_below_the_valence_band_top_eV": 0.16, "other_spins_edge_above_the_conduction_band_bottom_eV": 0.86, "top_and_bottom_have_opposite_spins": true}, "ground_state": {"method": "r²SCAN+rVV10", "program": "our DFT code", "energy_above_hull_meV_per_atom": 52, "magnetic_order": "ferromagnetic", "kind_of_order_is_decided_in_this_method": false}, "notes_on_the_results": {"notes": ["Part of Cm 6d lies far down, among the s bands, which pull its lower mark down to −13.4 eV, and can pull its centre too, which comes out at −3.48 eV, so neither is given as a value.", "The highest energy at which Rb 4p holds most of the states is −9.63 eV, and the next band begins 6.25 eV above that.", "The remaining notes are on the crystal's structure and ground state.", "The magnetic order is undecided, since the lowest states are too close to rank with confidence. The spins lie 8.0 Å or more apart and hardly couple, so they would be paramagnetic at all but the lowest temperatures.", "The gap depends on the order: in r²SCAN+rVV10 and on the same k-points, another state, with opposed spins and no net moment, has a gap that is 0.07 eV wider."]}, "run_times": {"this_property": ["Our DFT code, r²SCAN+rVV10 single point with density of states (10 atoms, 4×4×4 k-mesh, 9×9×9 k-mesh for the density of states, spin-polarised): 15 s on 16 vCPUs (AMD EPYC)."]}}